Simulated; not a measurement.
{"formula": "LaAuIn3", "space_group": "I4mm", "property": "Bader charges", "method": {"name": "r²SCAN, with Bader's analysis of the density", "program": "our DFT code", "known_error": "In our tests on over 100 crystals, our DFT code's and VASP's mean charges of an element differed by 0.01 e in the median, and by about 0.3 e at most, in perchlorates, where our DFT code's match a calculation with all the electrons."}, "notes": ["Sites are numbered by element in the order of the structure's list, and are given only where an element's atoms differ by 0.05 e or more.", "A Bader charge is not an oxidation state: in a salt it's usually smaller, and in an alloy it also counts how the atoms share the space.", "Our own script averages the atoms' charges, and gives any maximum of the density on a bond between two like atoms of a non-metal or metalloid to those atoms.", "Electrons between the atoms, as in an electride, count as an atom's unless the density has a maximum there.", "The values leave out spin–orbit coupling."], "values": {"mean_charges_e": {"La": 1.54, "Au": -1.3, "In": -0.08}, "charges_of_unlike_sites_e": {"In1": -0.36, "In2": 0.06}, "mean_basin_volumes_Å3": {"La": 25.5, "Au": 28.0, "In": 24.6}}, "structure": {"cell": {"a": 4.577, "c": 12.156}, "sites": [["La", "2a", 0, 0, 0], ["Au", "2a", 0, 0, 0.3871], ["In", "2a", 0, 0, 0.604], ["In", "4b", 0, 0.5, 0.2577]], "relaxed_in": "r²SCAN", "starting_structure": "a guess, made by putting other elements into another crystal's structure, and relaxing or resizing it with learned potentials"}, "ground_state": {"method": "r²SCAN", "program": "our DFT code", "energy_above_hull_meV_per_atom": 0, "magnetic_order": "none"}, "run_times": {"this_property": ["Our DFT code, r²SCAN single point with Bader charges (5 atoms, 800 k-points): 21 s on 4 vCPUs (AMD EPYC)."]}}